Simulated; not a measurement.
{"formula": "La2ScRhO6", "space_group": "P2_1/c", "property": "surface energy and band edges", "of": {"face": "(0 0 1)", "terminations": ["half a plane of O, with ScRh at 0.37 Å beneath it as cut", "half a plane of O, with La2O2 at 1.62 Å beneath it as cut"]}, "method": {"name": "r²SCAN on a slab", "program": "dft"}, "notes": ["The cut leaves half of one plane on each side, and a face that ends in a whole plane can have very different values.", "The cut breaks 15.6 La–O (2.43 to 2.83 Å), 6.2 Rh–O (2.05 Å) and 6.2 Sc–O (2.07 to 2.08 Å) bonds per nm², for the two new faces together.", "The slab's two sides differ, so its energy and stress are their means, and any pair of numbers is in the order of the terminations.", "The slab is bare and stoichiometric. A learned potential (PET-OMat) chose its cut.", "The remaining notes are on the crystal's structure and ground state.", "In our tests on compounds of Rh, Ir, Pd, Pt or Au with oxygen or a halogen, the gap in r²SCAN was typically 30 to 50% narrower than HSE06's, which may itself be too wide."], "caution": "Some of these results are doubtful; see the notes after them.", "values": {"mean_surface_energy_J_per_m2": null, "ionisation_energy_eV": null, "electron_affinity_eV": null}, "structure": {"cell": {"a": 5.618, "b": 5.716, "c": 9.741, "beta": 124.95}, "sites": [["La", "4e", 0.2611, 0.0455, 0.7507], ["Sc", "2a", 0, 0, 0], ["Rh", "2d", 0.5, 0, 0.5], ["O", "4e", 0.1636, 0.0239, 0.2518], ["O", "4e", 0.255, 0.7062, 0.0472], ["O", "4e", 0.3422, 0.2083, 0.0461]], "relaxed_in": "r²SCAN", "starting_structure": "a guess, made by putting other elements into another crystal's structure, and relaxing or resizing it with learned potentials", "slab": {"atoms": 120, "thickness_A": 24.0, "surface_cell": {"a": 5.72, "b": 11.24, "gamma": 90.0}}}, "ground_state": {"method": "r²SCAN", "program": "dft", "energy_above_hull_meV_per_atom": 0, "magnetic_order": "none"}, "notes_on_the_results": {"notes": ["As cut, the slab has an electric field inside, from a polar cut or from charge that passes between its sides, and it wasn't relaxed. Another termination of this face needn't have one. Such a field tilts a slab's levels, and makes its energy depend on its thickness. So its figures are unreliable, and none is given as a value."], "on_the_method": {"known_error": "None applies, since it gives no value."}}, "run_times": {"this_property": ["The learned potential PET-OMat, first guess at the structure, which DFT may not use (20 atoms): 12 s on 4 vCPUs (AMD EPYC).", "The learned potential PET-OMat, screening and relaxations of candidate slabs, 4 runs (at most 128 atoms): from 64 s (1 face) to 5.7 min (14 faces) on 16 vCPUs, summing to 10 min.", "r²SCAN relaxation in a fixed cell, 6 runs (cell with vacuum): from 22 s (40 atoms, 9 k-points, 6 steps) to 55 s (60 atoms, 16 k-points, 5 steps) on 16 vCPUs (AMD EPYC), summing to 3.3 min.", "r²SCAN single point, 14 runs: from 10 s (20 atoms, 5×5×5 k-mesh) to 11 min (120 atoms, 50 k-points, cell with vacuum) on 16 vCPUs (AMD EPYC), summing to 23 min.", "r²SCAN single point, 6 runs: from 14 s (20 atoms, 4×4×4 k-mesh) to 44 s (40 atoms, 6 k-points, cell with vacuum) on 4 vCPUs (AMD EPYC), summing to 2.9 min.", "r²SCAN single point with band energies, 3 runs (60 atoms, cell with vacuum): from 71 s (12 k-points, bands at 22 k-points) to 89 s (12 k-points, bands at 29 k-points) on 16 vCPUs (AMD EPYC), summing to 3.9 min.", "r²SCAN single point with band energies, 2 runs (20 atoms, 36 k-points, bands at 1 k-point): 9 s each on 4 vCPUs (AMD EPYC).", "HSE06 single point with band energies (20 atoms, 36 k-points, bands at 4 k-points): 22 s on 16 vCPUs (AMD EPYC).", "HSE06 single point, 3 runs (40 atoms, cell with vacuum): from 58 s to 80 s (both of those: 6 k-points) on 16 vCPUs (AMD EPYC), summing to 3.3 min.", "Together these used 12 vCPU-hours.", "These runs were for 5 cuts of its faces together."]}}